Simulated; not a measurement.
{"material": "I4/mmm Y₂BiO₂(101) on P-3m1 MgAl₂C₂(0001)", "family": "metals on semiconductors and insulators", "design": {"substrate": "MgAl2C2", "film": "Y2BiO2", "fit": 1}, "method": "One abrupt interface between two stoichiometric slabs in vacuum, at 0 K, with the film strained to the substrate. Indices are on the axes of each space group's standard setting. Each crystal was relaxed beforehand in r²SCAN+rVV10 in VASP. The learned potential PET-MAD ranked its faces and endings, and with D3 chose the arrangement, and but for magnetic metals and some other magnets set the film's thinning and inner displacements and each slab's far face, which DFT holds as they are. r²SCAN+rVV10 in our DFT code (PAW, 480 eV, dipole correction) relaxed up to 6 Å on each side of the interface, and the same atoms of each slab alone, for up to three pairs of endings. The values are those of the pair with the highest work of separation less the cost of its two cuts, which is the potential's less what the bare slabs gain in DFT. Band edges are those of the unstrained bulk crystals in HSE06, plus any spin–orbit shift from r²SCAN in VASP, lined up by the atoms' potentials in each slab's middle, and followed to the interface along any field there.", "check_against_measurements": {"summary": "The barriers were compared with published measurements on 249 pairs, whatever face was measured and with a pair's two barriers related by its measured gap, and were 0.45 eV off for electrons and 0.53 for holes (root mean square), with the largest misses on wide gaps. Their differences between two substrates under one metal beat predicting none, though for electrons only narrowly without the gaps of over 5 eV, but those between two metals on one substrate didn't: they were 0.44 eV off against 0.38, though 70% of those measured at 0.2 eV or more had the right sign. The works were compared with those of 62 pairs, mostly from liquid drops on ceramics or glass and then raised by 28% (the median by which the solid metals' calculated surface energies exceed their liquids' measured surface tensions), and were 0.76 J/m² too high on average, most of all on nitrides, SiC and diamond, and their differences were worse than predicting none (1.04 against 0.54 J/m²). The dipole is unchecked. Where two metals' barriers were calculated to differ by 0.65 eV or more, the measured difference was typically a third of that, so a ranking of metals is the calculation's, and may not hold in real contacts. The 25 electron barriers that were calculated at 0.6 eV or less, with 1.5 eV or more for holes, were 0.5 eV too low on average. About a fifth of the library was added after this comparison: most of its magnets, ordered alloys and semimetals, every crystal of over 24 atoms, and those with Pr, Nd or a noble gas. Eleven electron barriers with those metals, seven of them Cr's, were then 0.77 eV off, or 0.43 without Cr on BN, which was 2.2 eV too low. Three more were stopped unfinished.", "properties": {"electron barrier": {"bar": "missed, with an error in a change of substrate of 0.63 eV, against a bar of 0.40 and 1.31 for predicting no change", "least_change_taken_as_resolved": "0.65 eV"}, "hole barrier": {"bar": "missed, with an error in a change of substrate of 0.80 eV, against a bar of 0.40 and 1.71 for predicting no change", "least_change_taken_as_resolved": "0.8 eV"}}, "failed": {"a barrier's change between two metals on one substrate": "an error of 0.44 eV, against a bar of 0.40 and 0.38 for predicting no change", "work of separation": "an error in a change of 1.04 J/m², against a bar of 0.45 and 0.54 for predicting no change"}}, "known_limit": "Against measurements of liquid metals on crystals with a gap, this method's works of separation did worse than predicting no change. They are those of ideal, clean faces, and can be many times the measured ones, above all on diamond, SiC and nitrides.", "warnings": ["Nothing tests how far the two crystals would react in time, or whether this interface could be grown. Other faces, endings or oxygen contents can give very different values."], "substrate": {"formula": "MgAl2C2", "space_group": "P-3m1", "lattice_lengths_A": [3.366, 3.366, 5.76], "face": "(0001)", "cells_in_the_ending": 1, "outer_planes_before_relaxing": "Al, C at 0.5 Å, Mg at 2.0 Å", "on_the_relaxed_bare_face": "each element's outermost atom lies at a depth of 0.0 Å for Al, 0.4 Å for C and 2.0 Å for Mg", "hse06_gap_eV": 2.53, "r2scan_rvv10_gap_without_spin_orbit_coupling_eV": 2.13, "spin_orbit_coupling_included": false, "bare_ionisation_energy_eV": 4.27, "bare_electron_affinity_eV": 1.75}, "film": {"formula": "Y2BiO2", "space_group": "I4/mmm", "lattice_lengths_A": [3.855, 3.855, 13.401], "face": "(101)", "cells_in_the_ending": 1, "outer_planes_before_relaxing": "O, Y at 0.3 Å, Y at 1.5 Å, O at 1.9 Å", "on_the_relaxed_bare_face": "each element's outermost atom lies at a depth of 0.0 Å for O, 0.5 Å for Y and 2.5 Å for Bi", "note": "The lattice lengths are the unstrained crystal's, and the bare levels the strained film's.", "bare_work_function_eV": 2.25}, "fit": "3 cells of Y₂BiO₂(101) on 8 of MgAl₂C₂(0001), with [13-1] along [5-4-10], in 78.5 Å² and 220 atoms; the film is strained by +0.8% and −3.4% in the plane and +0.5% along its normal", "values": {"electron_barrier_eV": 1.42, "hole_barrier_eV": 1.11, "work_of_separation_J_per_m2": 0.98, "shortest_distance_across_A": 1.86, "interface_dipole_eV": -0.92}, "standard_errors": {}, "definitions": {"electron_barrier_eV": "The substrate's conduction edge less the Fermi level.", "hole_barrier_eV": "The Fermi level less the substrate's valence edge.", "work_of_separation_J_per_m2": "The energy to part the interface into two relaxed slabs, with the film still strained.", "shortest_distance_across_A": "The shortest distance between an atom of the substrate and one of the film.", "interface_dipole_eV": "How far joining raises the film's levels against the substrate's, from where a common vacuum level puts them."}, "search": ["the learned potential PET-MAD, with D3's dispersion, relaxed 30 placings of 3 pairs of endings, and has a work of separation of 0.99 J/m² for this one", "MgAl₂C₂ ends, before relaxing and in one cell of its face, in Al, C at 0.5 Å, Mg at 2.0 Å", "Y₂BiO₂ ends, before relaxing and in one cell of its face, in O, Y at 0.3 Å, Y at 1.5 Å, O at 1.9 Å"], "other_endings": ["in the same DFT with Y₂BiO₂ ending in Bi, O at 0.9 Å, Y at 1.2 Å, Y at 2.5 Å, which ranks 0.05 J/m² behind: electron barrier 2.15 eV, hole barrier 0.38 eV, dipole −0.28 eV and work of separation 0.91 J/m², with a bare work function of 3.62 eV for Y₂BiO₂ and O–Al nearest across (its joined cell's furthest atom, of Y, moved 1.07 Å; less sure, for charge in r²SCAN's own bands)", "in the same DFT with Y₂BiO₂ ending in Y, O at 0.3 Å, Bi at 1.2 Å, O at 2.2 Å, which ranks 0.10 J/m² behind: electron barrier 1.65 eV, hole barrier 0.87 eV, dipole −0.77 eV and work of separation 0.97 J/m², with a bare work function of 2.63 eV for Y₂BiO₂ and O–Al nearest across (its joined cell's furthest atom, of Al, moved 0.90 Å)"], "bonding": "shortest distance across 1.86 Å (O–Al, the film's atom first); contacts within 1.17 times their covalent radii and 0.7 Å of both atoms' shortest: O–Al 3.8 per nm² at 1.86–1.89 Å, Y–C 2.5 per nm² at 2.68–2.84 Å, Y–Al 3.8 per nm² at 2.99–3.41 Å", "structure": {"cell_A": [[-1.683, 8.746, 0.0], [-8.416, -2.915, 0.0], [0.0, 0.0, 50.4]], "symbols": "Al C Mg C Al Al C Mg C Al Al C Mg C Al Al C Mg C Al Al C Mg C Al Al C Mg C Al Al C Mg C Al Al C Mg C Al Al C Mg C Al Al C Mg C Al Al C Mg C Al Al C Mg C Al Al C Mg C Al Al C Mg C Al Al C Mg C Al Al C Mg C Al Al C Mg C Al Al C Mg C Al Al C Mg C Al Al C Mg C Al Al C Mg C Al Al C Mg C Al Al C Mg C Al Al C Mg C Al Al C Mg C Al Al C Mg C Al Al C Mg C Al Al C Mg C Al Al C Mg C Al Al C Mg C Al Al C Mg C Al Al C Mg C Al Bi O Y Y O Bi O Y Y O Bi O Y Y O Bi O Y Y O Bi O Y Y O Bi O Y Y O Bi O Y Y O Bi O Y Y O Bi O Y Y O Bi O Y Y O Bi O Y Y O Bi O Y Y O", "substrate_atoms": 160, "positions_from_the_learned_potential_A": [[-5.05, 0.98, 6.86], [-6.73, 1.95, 7.29], [-6.73, 0.0, 8.88], [-5.05, 0.97, 10.43], [-6.73, 1.94, 10.89], [-5.05, 0.97, 12.62], [-6.73, 1.94, 13.09], [-6.73, 0.0, 14.64], [-5.05, 0.97, 16.2], [-6.73, 1.94, 16.66], [-5.05, 0.97, 18.39], [-6.73, 1.94, 18.85], [-6.73, 0.0, 20.4], [-5.05, 0.97, 21.96], [-6.73, 1.94, 22.42], [-5.05, 0.99, 24.12], [-6.73, 1.95, 24.64], [-6.62, 0.17, 26.18], [-5.02, 0.97, 27.7], [-6.61, 2.07, 28.47], [-6.73, 3.89, 6.86], [-8.42, 4.86, 7.29], [-8.41, 2.92, 8.88], [-6.73, 3.89, 10.43], [-8.42, 4.86, 10.89], [-6.73, 3.89, 12.62], [-8.42, 4.86, 13.09], [-8.42, 2.92, 14.64], [-6.73, 3.89, 16.2], [-8.42, 4.86, 16.66], [-6.73, 3.89, 18.39], [-8.42, 4.86, 18.85], [-8.42, 2.92, 20.4], [-6.73, 3.89, 21.96], [-8.42, 4.86, 22.42], [-6.73, 3.89, 24.19], [-8.41, 4.87, 24.61], [-8.39, 2.92, 26.31], [-6.85, 4.05, 27.92], [-8.73, 4.89, 28.28], [-1.68, 0.98, 6.86], [-3.37, 1.95, 7.29], [-3.37, 0.0, 8.88], [-1.68, 0.97, 10.43], [-3.37, 1.94, 10.89], [-1.68, 0.97, 12.62], [-3.37, 1.94, 13.09], [-3.37, 0.0, 14.64], [-1.68, 0.97, 16.2], [-3.37, 1.94, 16.66], [-1.68, 0.97, 18.39], [-3.37, 1.94, 18.85], [-3.37, 0.0, 20.4], [-1.68, 0.97, 21.96], [-3.37, 1.94, 22.42], [-1.68, 0.96, 24.13], [-3.36, 1.94, 24.63], [-3.44, 0.0, 26.11], [-1.52, 0.92, 27.67], [-3.23, 1.65, 28.36], [-3.37, 3.89, 6.86], [-5.05, 4.86, 7.29], [-5.05, 2.92, 8.88], [-3.37, 3.89, 10.43], [-5.05, 4.86, 10.89], [-3.37, 3.89, 12.62], [-5.05, 4.86, 13.09], [-5.05, 2.92, 14.64], [-3.37, 3.89, 16.2], [-5.05, 4.86, 16.66], [-3.37, 3.89, 18.39], [-5.05, 4.86, 18.85], [-5.05, 2.92, 20.4], [-3.37, 3.89, 21.96], [-5.05, 4.86, 22.42], [-3.38, 3.88, 24.14], [-5.04, 4.85, 24.65], [-5.0, 2.8, 26.25], [-3.4, 3.74, 28.22], [-5.05, 4.9, 28.18], [-5.05, 6.81, 6.86], [-5.05, -0.97, 7.29], [-6.73, 5.83, 8.88], [-5.05, 6.8, 10.43], [-5.05, -0.97, 10.89], [-5.05, 6.8, 12.62], [-5.05, -0.97, 13.09], [-6.73, 5.83, 14.64], [-5.05, 6.8, 16.2], [-5.05, -0.97, 16.66], [-5.05, 6.8, 18.39], [-5.05, -0.97, 18.85], [-6.73, 5.83, 20.4], [-5.05, 6.8, 21.96], [-5.05, -0.97, 22.42], [-5.07, 6.79, 24.16], [-5.04, -0.95, 24.6], [-6.84, 5.78, 26.27], [-5.07, 6.83, 27.74], [-5.07, -0.95, 28.17], [-6.73, -1.94, 6.86], [-8.42, -0.97, 7.29], [-8.41, -2.91, 8.88], [-6.73, -1.94, 10.43], [-8.42, -0.97, 10.89], [-6.73, -1.94, 12.62], [-8.42, -0.97, 13.09], [0.0, 0.0, 14.64], [-6.73, -1.94, 16.2], [-8.42, -0.97, 16.66], [-6.73, -1.94, 18.39], [-8.42, -0.97, 18.85], [0.0, 0.0, 20.4], [-6.73, -1.94, 21.96], [-8.42, -0.97, 22.42], [-6.72, -1.92, 24.16], [-8.43, -0.97, 24.6], [-0.01, -0.0, 26.08], [-6.73, -1.92, 27.72], [-8.33, -0.86, 27.93], [-8.42, 0.98, 6.86], [-1.68, 4.86, 7.29], [-1.68, 2.92, 8.88], [-8.41, 0.97, 10.43], [-1.68, 4.86, 10.89], [-8.42, 0.97, 12.62], [-1.68, 4.86, 13.09], [-1.68, 2.92, 14.64], [-8.42, 0.97, 16.2], [-1.68, 4.86, 16.66], [-8.42, 0.97, 18.39], [-1.68, 4.86, 18.85], [-1.68, 2.92, 20.4], [-8.42, 0.97, 21.96], [-1.68, 4.86, 22.42], [-8.42, 0.98, 24.17], [-1.7, 4.84, 24.61], [-1.73, 2.86, 26.11], [-8.36, 1.07, 27.86], [-1.72, 4.82, 28.23], [-1.68, 6.81, 6.86], [-3.37, 7.78, 7.29], [-3.37, 5.83, 8.88], [-1.68, 6.8, 10.43], [-3.37, 7.77, 10.89], [-1.68, 6.8, 12.62], [-3.37, 7.77, 13.09], [-3.37, 5.83, 14.64], [-1.68, 6.8, 16.2], [-3.37, 7.77, 16.66], [-1.68, 6.8, 18.39], [-3.37, 7.77, 18.85], [-3.37, 5.83, 20.4], [-1.68, 6.8, 21.96], [-3.37, 7.77, 22.42], [-1.66, 6.79, 24.15], [-3.37, 7.76, 24.58], [-3.33, 5.85, 26.06], [-1.78, 6.69, 27.54], [-3.36, 7.71, 28.01], [-6.13, 2.88, 43.49], [-4.36, 5.95, 43.54], [-6.51, 6.12, 43.37], [-8.81, 2.14, 41.69], [-7.69, 0.18, 41.49], [-5.84, 3.39, 40.46], [-9.12, 1.6, 39.57], [-6.27, 6.52, 39.28], [-8.35, 2.94, 37.97], [-7.18, 1.06, 37.69], [-5.37, 4.19, 36.76], [-8.61, 2.47, 35.82], [-7.44, 0.58, 35.54], [-7.81, 3.87, 34.32], [-6.63, 2.01, 34.02], [-4.87, 5.26, 32.85], [-8.04, 3.35, 32.09], [-6.91, 1.43, 31.96], [-7.12, 4.64, 30.65], [-6.18, 2.57, 30.21], [-9.5, 4.82, 43.49], [-6.05, -0.85, 43.54], [-8.19, -0.68, 43.37], [-3.76, 7.0, 41.69], [-2.64, 5.04, 41.49], [-9.21, 5.33, 40.46], [-4.07, 6.46, 39.57], [-7.96, -0.28, 39.28], [-3.3, 7.8, 37.97], [-2.13, 5.92, 37.69], [-8.73, 6.13, 36.76], [-3.56, 7.32, 35.82], [-2.39, 5.44, 35.54], [-1.07, -0.03, 34.29], [-1.61, 6.83, 33.91], [-6.43, -1.7, 32.81], [-3.03, 8.27, 31.95], [-1.79, 6.43, 31.77], [-0.59, 0.91, 30.57], [-9.24, 4.94, 30.1], [-2.77, 0.93, 43.49], [-1.0, 4.01, 43.54], [-3.14, 4.17, 43.37], [-5.44, 0.2, 41.69], [-6.01, 6.98, 41.49], [-2.47, 1.44, 40.46], [-5.75, -0.35, 39.57], [-2.91, 4.58, 39.28], [-4.98, 1.0, 37.97], [-3.82, -0.89, 37.69], [-2.0, 2.24, 36.76], [-5.24, 0.52, 35.82], [-4.08, -1.36, 35.54], [-4.41, 1.93, 34.36], [-3.25, 0.03, 33.94], [-1.42, 3.2, 32.85], [-4.7, 1.5, 32.18], [-3.58, -0.32, 31.8], [-3.96, 3.01, 30.79], [-2.89, 1.19, 30.15]], "relaxed_positions_A": [[-5.05, 0.98, 6.86], [-6.73, 1.95, 7.29], [-6.73, 0.0, 8.88], [-5.05, 0.97, 10.43], [-6.73, 1.94, 10.89], [-5.05, 0.97, 12.62], [-6.73, 1.94, 13.09], [-6.73, 0.0, 14.64], [-5.05, 0.97, 16.2], [-6.73, 1.94, 16.66], [-5.05, 0.97, 18.39], [-6.73, 1.94, 18.85], [-6.73, 0.0, 20.4], [-5.05, 0.97, 21.96], [-6.73, 1.94, 22.42], [-5.05, 0.98, 24.13], [-6.73, 1.94, 24.64], [-6.62, 0.15, 26.19], [-5.02, 0.97, 27.71], [-6.62, 2.07, 28.49], [-6.73, 3.89, 6.86], [-8.42, 4.86, 7.29], [-8.41, 2.92, 8.88], [-6.73, 3.89, 10.43], [-8.42, 4.86, 10.89], [-6.73, 3.89, 12.62], [-8.42, 4.86, 13.09], [-8.42, 2.92, 14.64], [-6.73, 3.89, 16.2], [-8.42, 4.86, 16.66], [-6.73, 3.89, 18.39], [-8.42, 4.86, 18.85], [-8.42, 2.92, 20.4], [-6.73, 3.89, 21.96], [-8.42, 4.86, 22.42], [-6.73, 3.89, 24.19], [-8.41, 4.87, 24.61], [-8.4, 2.92, 26.33], [-6.84, 4.04, 27.94], [-8.72, 4.9, 28.3], [-1.68, 0.98, 6.86], [-3.37, 1.95, 7.29], [-3.37, 0.0, 8.88], [-1.68, 0.97, 10.43], [-3.37, 1.94, 10.89], [-1.68, 0.97, 12.62], [-3.37, 1.94, 13.09], [-3.37, 0.0, 14.64], [-1.68, 0.97, 16.2], [-3.37, 1.94, 16.66], [-1.68, 0.97, 18.39], [-3.37, 1.94, 18.85], [-3.37, 0.0, 20.4], [-1.68, 0.97, 21.96], [-3.37, 1.94, 22.42], [-1.68, 0.95, 24.13], [-3.36, 1.94, 24.63], [-3.44, 0.01, 26.14], [-1.53, 0.94, 27.65], [-3.23, 1.65, 28.4], [-3.37, 3.89, 6.86], [-5.05, 4.86, 7.29], [-5.05, 2.92, 8.88], [-3.37, 3.89, 10.43], [-5.05, 4.86, 10.89], [-3.37, 3.89, 12.62], [-5.05, 4.86, 13.09], [-5.05, 2.92, 14.64], [-3.37, 3.89, 16.2], [-5.05, 4.86, 16.66], [-3.37, 3.89, 18.39], [-5.05, 4.86, 18.85], [-5.05, 2.92, 20.4], [-3.37, 3.89, 21.96], [-5.05, 4.86, 22.42], [-3.38, 3.88, 24.15], [-5.04, 4.85, 24.65], [-5.03, 2.81, 26.27], [-3.41, 3.74, 28.32], [-5.05, 4.91, 28.23], [-5.05, 6.81, 6.86], [-5.05, -0.97, 7.29], [-6.73, 5.83, 8.88], [-5.05, 6.8, 10.43], [-5.05, -0.97, 10.89], [-5.05, 6.8, 12.62], [-5.05, -0.97, 13.09], [-6.73, 5.83, 14.64], [-5.05, 6.8, 16.2], [-5.05, -0.97, 16.66], [-5.05, 6.8, 18.39], [-5.05, -0.97, 18.85], [-6.73, 5.83, 20.4], [-5.05, 6.8, 21.96], [-5.05, -0.97, 22.42], [-5.07, 6.8, 24.16], [-5.04, -0.95, 24.59], [-6.83, 5.77, 26.29], [-5.07, 6.83, 27.74], [-5.09, -0.96, 28.17], [-6.73, -1.94, 6.86], [-8.42, -0.97, 7.29], [-8.41, -2.91, 8.88], [-6.73, -1.94, 10.43], [-8.42, -0.97, 10.89], [-6.73, -1.94, 12.62], [-8.42, -0.97, 13.09], [0.0, 0.0, 14.64], [-6.73, -1.94, 16.2], [-8.42, -0.97, 16.66], [-6.73, -1.94, 18.39], [-8.42, -0.97, 18.85], [0.0, 0.0, 20.4], [-6.73, -1.94, 21.96], [-8.42, -0.97, 22.42], [-6.72, -1.92, 24.17], [-8.43, -0.97, 24.6], [0.01, 0.01, 26.1], [-6.74, -1.93, 27.67], [-8.33, -0.87, 27.95], [-8.42, 0.98, 6.86], [-1.68, 4.86, 7.29], [-1.68, 2.92, 8.88], [-8.41, 0.97, 10.43], [-1.68, 4.86, 10.89], [-8.42, 0.97, 12.62], [-1.68, 4.86, 13.09], [-1.68, 2.92, 14.64], [-8.42, 0.97, 16.2], [-1.68, 4.86, 16.66], [-8.42, 0.97, 18.39], [-1.68, 4.86, 18.85], [-1.68, 2.92, 20.4], [-8.42, 0.97, 21.96], [-1.68, 4.86, 22.42], [-8.42, 0.98, 24.17], [-1.7, 4.84, 24.62], [-1.71, 2.84, 26.11], [-8.36, 1.07, 27.84], [-1.72, 4.81, 28.25], [-1.68, 6.81, 6.86], [-3.37, 7.78, 7.29], [-3.37, 5.83, 8.88], [-1.68, 6.8, 10.43], [-3.37, 7.77, 10.89], [-1.68, 6.8, 12.62], [-3.37, 7.77, 13.09], [-3.37, 5.83, 14.64], [-1.68, 6.8, 16.2], [-3.37, 7.77, 16.66], [-1.68, 6.8, 18.39], [-3.37, 7.77, 18.85], [-3.37, 5.83, 20.4], [-1.68, 6.8, 21.96], [-3.37, 7.77, 22.42], [-1.66, 6.79, 24.16], [-3.37, 7.76, 24.58], [-3.34, 5.87, 26.07], [-1.78, 6.69, 27.56], [-3.36, 7.72, 28.03], [-6.14, 2.87, 43.53], [-4.36, 5.94, 43.58], [-6.51, 6.11, 43.41], [-8.81, 2.13, 41.73], [-7.69, 0.17, 41.53], [-5.84, 3.38, 40.5], [-9.12, 1.59, 39.61], [-6.28, 6.51, 39.32], [-8.35, 2.93, 38.01], [-7.18, 1.05, 37.73], [-5.37, 4.17, 36.8], [-8.61, 2.45, 35.86], [-7.45, 0.57, 35.58], [-7.8, 3.86, 34.38], [-6.63, 2.0, 34.07], [-4.81, 5.25, 32.83], [-8.05, 3.34, 32.14], [-6.92, 1.41, 32.02], [-7.14, 4.61, 30.71], [-6.2, 2.54, 30.24], [-9.5, 4.81, 43.53], [-6.05, -0.86, 43.58], [-8.2, -0.7, 43.41], [-3.76, 6.99, 41.73], [-2.64, 5.03, 41.53], [-9.21, 5.32, 40.5], [-4.07, 6.44, 39.61], [-7.96, -0.29, 39.32], [-3.3, 7.79, 38.01], [-2.14, 5.91, 37.73], [-8.74, 6.12, 36.8], [-3.56, 7.31, 35.86], [-2.4, 5.43, 35.58], [-1.07, -0.03, 34.36], [-1.6, 6.85, 33.97], [-6.46, -1.69, 32.76], [-3.03, 8.25, 31.99], [-1.79, 6.42, 31.87], [-0.58, 0.9, 30.63], [-9.24, 4.94, 30.11], [-2.77, 0.92, 43.53], [-1.0, 4.0, 43.58], [-3.15, 4.16, 43.41], [-5.44, 0.19, 41.73], [-6.01, 6.97, 41.53], [-2.48, 1.43, 40.5], [-5.75, -0.36, 39.61], [-2.91, 4.57, 39.32], [-4.98, 0.98, 38.01], [-3.82, -0.9, 37.73], [-2.0, 2.23, 36.8], [-5.24, 0.51, 35.86], [-4.08, -1.37, 35.58], [-4.41, 1.93, 34.41], [-3.25, 0.04, 34.0], [-1.44, 3.22, 32.83], [-4.72, 1.48, 32.23], [-3.57, -0.33, 31.89], [-3.97, 2.97, 30.83], [-2.88, 1.16, 30.19]], "largest_force_eV_per_A": 0.024}, "run_times": ["structure search with the learned potential PET-MAD and D3 (220 atoms): 391 s on 16 vCPUs (AMD EPYC).", "r²SCAN+rVV10 potentials and edges of a bulk crystal in our DFT code (5 atoms): 4 s on 16 vCPUs (AMD EPYC).", "HSE06 band edges of a bulk crystal in our DFT code (5 atoms): 6 s on 16 vCPUs (AMD EPYC).", "r²SCAN+rVV10 relaxation of a slab in our DFT code, 7 runs (60 to 220 atoms): 58 to 531 s each on 16 vCPUs (AMD EPYC, Intel Xeon).", "r²SCAN+rVV10 single point of a slab in our DFT code, 7 runs (60 to 220 atoms): 78 to 862 s each on 16 vCPUs (AMD EPYC, Intel Xeon)."]}